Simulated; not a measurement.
{"formula": "Ti5WMn6", "space_group": "Cmmm", "property": "magnetic ordering temperature, exchange couplings and magnons", "method": {"name": "r²SCAN linear response, with a classical Monte Carlo", "program": "The DFT code and UppASD 6.0.2"}, "notes": ["The spins are turned slightly, with all the electrons free to relax, and the energy is mapped on E = −Σ J e·e over pairs of unit vectors, so a positive J favours parallel spins.", "The Curie–Weiss temperature is much rougher than an ordering temperature, and can have the wrong sign where couplings compete.", "A coupling's neighbours are the number of such pairs that an atom of its first site has, on average.", "An element's sites are numbered as they come in the structure.", "The values leave out spin–orbit coupling.", "The remaining notes are on the crystal's structure and ground state.", "r²SCAN can give a metal moments that are too large, or that the real one lacks, and can choose the wrong order."], "caution": "Some of these results are doubtful; see the notes after them.", "structure": {"cell": {"a": 4.226, "b": 12.652, "c": 5.963}, "sites": [["Ti", "2a", 0, 0, 0], ["Ti", "4i", 0, 0.3332, 0], ["Ti", "4j", 0, 0.3321, 0.5], ["W", "2d", 0, 0, 0.5], ["Mn", "4l", 0, 0.5, 0.2547], ["Mn", "8n", 0, 0.1647, 0.252]], "relaxed_in": "r²SCAN", "starting_structure": "a guess, made by putting other elements into another crystal's structure, and relaxing or resizing it with learned potentials"}, "values": {"curie_temperature_K": 536, "mean_field_temperature_K": 637, "curie_weiss_temperature_K": 637, "model_keeps_the_order": true, "magnon_bandwidth_meV": 407, "mean_spins_by_hirshfeld_partitioning_μB": {"Mn1": 1.02, "Mn2": 1.17}, "chief_couplings": [{"pair": "Mn1–Mn1", "distance_Å": 2.92, "neighbours": 1, "J_meV": 19.3}, {"pair": "Mn1–Mn1", "distance_Å": 3.04, "neighbours": 1, "J_meV": 6.4}, {"pair": "Mn2–Mn2", "distance_Å": 2.96, "neighbours": 1, "J_meV": 22.2}, {"pair": "Mn2–Mn2", "distance_Å": 3.0, "neighbours": 1, "J_meV": 13.6}, {"pair": "Mn2–Mn2", "distance_Å": 3.02, "neighbours": 2, "J_meV": 12.7}, {"pair": "Mn2–Mn2", "distance_Å": 4.23, "neighbours": 4, "J_meV": 5.3}, {"pair": "Mn2–Mn2", "distance_Å": 4.26, "neighbours": 2, "J_meV": 5.2}, {"pair": "Mn1–Mn2", "distance_Å": 2.97, "neighbours": 4, "J_meV": 16.1}, {"pair": "Mn1–Mn2", "distance_Å": 4.24, "neighbours": 6, "J_meV": 5.0}]}, "ground_state": {"method": "r²SCAN", "program": "dft", "energy_above_hull_meV_per_atom": null, "magnetic_order": "ferrimagnetic"}, "notes_on_the_results": {"notes": ["In this calculation it is a metal. The moments on Ti1 (0.62 μB), Ti2 (0.64 μB), Ti3 (0.62 μB) and W (0.61 μB) count as induced, and not as spins. Induced moments are by Hirshfeld's partitioning. The spins of Mn1 and Mn2 are given the atoms' own moments, by Hirshfeld's partitioning, since the DFT code's figure for the moment that turns with each is much smaller, or of the other sign. The magnons depend on that choice, and are rough.", "All of one atom's couplings add up to: Mn1 +140, Mn2 +175 meV. The model fades them out between 12 and 24 Å, and each sum is of the faded ones, though the chief couplings are given whole. Couplings that aren't listed change these sums markedly.", "In the model this order is stable against every small turn, so no spiral, canting or other order lies lower.", "Moments this small change their size as they turn, which the model leaves out, so the temperatures may be wrong by a factor of two or more.", "The magnons are from linear spin-wave theory without anisotropy, and the stiffness D of ħω = Dq² is 1870 meV Å². That is an exchange stiffness A of 14 pJ/m. The stiffness is for the crystal's own net moment, which is 0.44 times the sum of the model's spins. With the two so far apart, neither stiffness is given as a value. The higher magnons would be broadened by the electrons' spin flips. The model holds these small moments at a fixed size, so its magnons may be far off.", "The response is on a k-mesh of 576 points, with a smearing of 0.1 eV.", "A metal's distant couplings converge slowly. In our test on 142 metals of up to 16 atoms, by the force theorem, a k-mesh 1.5 times as fine, with the couplings faded out by 36 Å, changed the mean-field temperature by a median 1%. It changed those stiffnesses and magnon speeds that we would give as values by a median 3%, and one in ten by over 14%, and it reversed the order's stability against small turns in 9 of the metals.", "The remaining notes are on the crystal's structure and ground state.", "The energy above the hull isn't given, since it didn't pass our checks."]}, "run_times": {"this_property": ["r²SCAN single point (12 atoms, 120 k-points, spin-polarised, light settings): 14 s on 4 vCPUs (AMD EPYC).", "r²SCAN single point with exchange couplings (12 atoms, 576 k-points, spin-polarised): 9.9 min on 16 vCPUs (Intel Xeon).", "UppASD, classical Heisenberg Monte Carlo temperature scan with the model's ground state and spin waves (6 spins and 6,340 couplings per cell, supercells of some thousands of spins): 9.0 min on 4 vCPUs (Intel Xeon).", "Together these used 3.3 vCPU-hours."]}}